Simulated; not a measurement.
{"material": "Cmcm ScGe₂(010) on Pnma Sb₂S₃(100)", "family": "metals on semiconductors and insulators", "design": {"substrate": "Sb2S3", "film": "ScGe2", "fit": 1}, "method": "One abrupt interface between two stoichiometric slabs in vacuum, at 0 K, with the film strained to the substrate. Indices are on the axes of each space group's standard setting. Each crystal was relaxed beforehand in r²SCAN+rVV10 in VASP. The learned potential PET-MAD ranked its faces and endings, and with D3 chose the arrangement, and but for magnetic metals and some other magnets set the film's thinning and inner displacements and each slab's far face, which DFT holds as they are. r²SCAN+rVV10 in our DFT code (PAW, 480 eV, dipole correction) relaxed up to 6 Å on each side of the interface, and the same atoms of each slab alone, for up to three pairs of endings. The values are those of the pair with the highest work of separation less the cost of its two cuts, which is the potential's less what the bare slabs gain in DFT. Band edges are those of the unstrained bulk crystals in HSE06, plus any spin–orbit shift from r²SCAN in VASP, lined up by the atoms' potentials in each slab's middle, and followed to the interface along any field there.", "check_against_measurements": {"summary": "The barriers were compared with published measurements on 249 pairs, whatever face was measured and with a pair's two barriers related by its measured gap, and were 0.45 eV off for electrons and 0.53 for holes (root mean square), with the largest misses on wide gaps. Their differences between two substrates under one metal beat predicting none, though for electrons only narrowly without the gaps of over 5 eV, but those between two metals on one substrate didn't: they were 0.44 eV off against 0.38, though 70% of those measured at 0.2 eV or more had the right sign. The works were compared with those of 62 pairs, mostly from liquid drops on ceramics or glass and then raised by 28% (the median by which the solid metals' calculated surface energies exceed their liquids' measured surface tensions), and were 0.76 J/m² too high on average, most of all on nitrides, SiC and diamond, and their differences were worse than predicting none (1.04 against 0.54 J/m²). The dipole is unchecked. Where two metals' barriers were calculated to differ by 0.65 eV or more, the measured difference was typically a third of that, so a ranking of metals is the calculation's, and may not hold in real contacts. The 25 electron barriers that were calculated at 0.6 eV or less, with 1.5 eV or more for holes, were 0.5 eV too low on average. About a fifth of the library was added after this comparison: most of its magnets, ordered alloys and semimetals, every crystal of over 24 atoms, and those with Pr, Nd or a noble gas. Eleven electron barriers with those metals, seven of them Cr's, were then 0.77 eV off, or 0.43 without Cr on BN, which was 2.2 eV too low. Three more were stopped unfinished.", "properties": {"electron barrier": {"bar": "missed, with an error in a change of substrate of 0.63 eV, against a bar of 0.40 and 1.31 for predicting no change", "least_change_taken_as_resolved": "0.65 eV"}, "hole barrier": {"bar": "missed, with an error in a change of substrate of 0.80 eV, against a bar of 0.40 and 1.71 for predicting no change", "least_change_taken_as_resolved": "0.8 eV"}}, "failed": {"a barrier's change between two metals on one substrate": "an error of 0.44 eV, against a bar of 0.40 and 0.38 for predicting no change", "work of separation": "an error in a change of 1.04 J/m², against a bar of 0.45 and 0.54 for predicting no change"}}, "known_limit": "Against measurements of liquid metals on crystals with a gap, this method's works of separation did worse than predicting no change. They are those of ideal, clean faces, and can be many times the measured ones, above all on diamond, SiC and nitrides.", "warnings": ["Nothing tests how far the two crystals would react in time, or whether this interface could be grown. Other faces, endings or oxygen contents can give very different values."], "caution": "Some of these results are doubtful; see the notes after them.", "substrate": {"formula": "Sb2S3", "space_group": "Pnma", "lattice_lengths_A": [11.443, 3.839, 11.22], "face": "(100)", "cells_in_the_ending": 1, "outer_planes_before_relaxing": "S, SbS at 0.8 Å, SbS at 1.9 Å, SbS at 2.8 Å", "on_the_relaxed_bare_face": "each element's outermost atom lies at a depth of 0.0 Å for S and 0.7 Å for Sb", "hse06_gap_eV": 1.78, "r2scan_rvv10_gap_without_spin_orbit_coupling_eV": 1.47, "spin_orbit_coupling_included": true, "bare_ionisation_energy_eV": 5.78, "bare_electron_affinity_eV": 4.0}, "film": {"formula": "ScGe2", "space_group": "Cmcm", "lattice_lengths_A": [3.868, 14.955, 3.777], "face": "(010)", "cells_in_the_ending": 1, "outer_planes_before_relaxing": "Sc, Ge at 0.7 Å, Ge at 2.4 Å", "on_the_relaxed_bare_face": "each element's outermost atom lies at a depth of 0.0 Å for Sc and 0.3 Å for Ge", "note": "The lattice lengths are the unstrained crystal's, and the bare levels the strained film's.", "bare_work_function_eV": 2.8}, "fit": "3 cells of ScGe₂(010) on 1 of Sb₂S₃(100), with [100] along [010], in 43.1 Å² and 76 atoms; the film is strained by −0.8% and −1.0% in the plane and +0.9% along its normal", "values": {"electron_barrier_eV": 0.17, "hole_barrier_eV": 1.61, "work_of_separation_J_per_m2": 1.19, "shortest_distance_across_A": 2.63, "interface_dipole_eV": -1.37}, "standard_errors": {}, "definitions": {"electron_barrier_eV": "The substrate's conduction edge less the Fermi level.", "hole_barrier_eV": "The Fermi level less the substrate's valence edge.", "work_of_separation_J_per_m2": "The energy to part the interface into two relaxed slabs, with the film still strained.", "shortest_distance_across_A": "The shortest distance between an atom of the substrate and one of the film.", "interface_dipole_eV": "How far joining raises the film's levels against the substrate's, from where a common vacuum level puts them."}, "search": ["the learned potential PET-MAD, with D3's dispersion, relaxed 32 placings of 2 pairs of endings, and has a work of separation of 1.40 J/m² for this one", "Sb₂S₃ ends, before relaxing and in one cell of its face, in S, SbS at 0.8 Å, SbS at 1.9 Å, SbS at 2.8 Å", "ScGe₂ ends, before relaxing and in one cell of its face, in Sc, Ge at 0.7 Å, Ge at 2.4 Å"], "other_endings": ["in the same DFT with ScGe₂ ending in Ge₂, Sc at 2.2 Å, Ge at 2.9 Å, which ranks 0.47 J/m² behind: electron barrier 0.68 eV, hole barrier 1.11 eV, dipole +0.47 eV and work of separation 0.71 J/m², with a bare work function of 5.15 eV for ScGe₂ and Ge–S nearest across (its joined cell's furthest atom, of Ge, moved 2.02 Å; less sure, for a rearranged joined cell)"], "bonding": "shortest distance across 2.63 Å (Sc–S, the film's atom first); contacts within 1.17 times their covalent radii and 0.7 Å of both atoms' shortest: Sc–S 9.3 per nm² at 2.63–2.72 Å, Sc–Sb 4.6 per nm² at 3.36 Å", "structure": {"cell_A": [[3.839, 0.0, 0.0], [0.0, 11.22, 0.0], [0.0, 0.0, 50.4]], "symbols": "S Sb S S Sb Sb S S Sb S S Sb S S Sb Sb S S Sb S S Sb S S Sb Sb S S Sb S S Sb S S Sb Sb S S Sb S Ge Ge Sc Ge Ge Sc Ge Ge Sc Ge Ge Sc Ge Ge Sc Ge Ge Sc Ge Ge Sc Ge Ge Sc Ge Ge Sc Ge Ge Sc Ge Ge Sc Ge Ge Sc", "substrate_atoms": 40, "positions_from_the_learned_potential_A": [[0.95, 2.08, 6.96], [2.87, 0.43, 7.65], [2.87, 4.95, 7.7], [0.96, 9.77, 8.78], [0.95, 3.83, 8.89], [2.87, 7.6, 9.64], [2.87, 1.31, 9.92], [0.95, 6.25, 10.68], [0.95, 10.8, 11.02], [2.87, 9.02, 11.69], [0.96, 3.47, 12.69], [2.88, 5.22, 13.35], [2.88, 0.68, 13.62], [0.96, 6.98, 14.47], [0.96, 1.95, 14.71], [2.88, 9.27, 15.37], [2.88, 4.24, 15.61], [0.96, 10.54, 16.46], [0.96, 6.0, 16.73], [2.88, 7.75, 17.39], [0.96, 2.14, 18.42], [2.88, 0.39, 19.07], [2.88, 4.93, 19.34], [0.96, 9.85, 20.19], [0.96, 3.66, 20.43], [2.88, 7.56, 21.09], [2.88, 1.37, 21.33], [0.96, 6.29, 22.18], [0.96, 10.83, 22.45], [2.88, 9.08, 23.11], [0.93, 3.42, 24.13], [2.83, 5.29, 24.65], [2.86, 0.78, 25.09], [0.93, 6.91, 25.69], [0.94, 2.15, 26.22], [2.85, 9.99, 26.6], [2.85, 4.21, 27.02], [2.83, 0.08, 28.67], [0.93, 6.01, 27.97], [2.84, 7.68, 28.67], [0.92, 9.53, 43.44], [2.83, 0.17, 43.42], [0.92, 0.17, 41.14], [2.84, 9.52, 40.51], [2.83, 0.17, 38.81], [0.91, 9.52, 38.1], [2.83, 9.52, 35.9], [0.92, 0.16, 35.86], [2.84, 0.22, 33.69], [0.92, 9.53, 33.21], [0.92, 0.1, 31.42], [2.84, 9.53, 30.57], [0.92, 2.05, 43.44], [2.83, 3.91, 43.42], [0.92, 3.91, 41.14], [2.84, 2.04, 40.51], [2.83, 3.91, 38.81], [0.91, 2.04, 38.1], [2.83, 2.04, 35.9], [0.92, 3.9, 35.86], [2.84, 3.9, 33.67], [0.92, 2.11, 32.87], [0.92, 3.89, 30.96], [2.84, 1.89, 30.55], [0.92, 5.79, 43.44], [2.83, 7.65, 43.42], [0.92, 7.65, 41.14], [2.84, 5.78, 40.51], [2.83, 7.65, 38.81], [0.91, 5.78, 38.1], [2.83, 5.78, 35.9], [0.92, 7.64, 35.86], [2.84, 7.61, 33.7], [0.92, 5.7, 32.88], [0.92, 7.73, 31.44], [2.84, 5.92, 30.66]], "relaxed_positions_A": [[0.95, 2.08, 6.96], [2.87, 0.43, 7.65], [2.87, 4.95, 7.7], [0.96, 9.77, 8.78], [0.95, 3.83, 8.89], [2.87, 7.6, 9.64], [2.87, 1.31, 9.92], [0.95, 6.25, 10.68], [0.95, 10.8, 11.02], [2.87, 9.02, 11.69], [0.96, 3.47, 12.69], [2.88, 5.22, 13.35], [2.88, 0.68, 13.62], [0.96, 6.98, 14.47], [0.96, 1.95, 14.71], [2.88, 9.27, 15.37], [2.88, 4.24, 15.61], [0.96, 10.54, 16.46], [0.96, 6.0, 16.73], [2.88, 7.75, 17.39], [0.96, 2.14, 18.42], [2.88, 0.39, 19.07], [2.88, 4.93, 19.34], [0.96, 9.85, 20.19], [0.96, 3.66, 20.43], [2.88, 7.56, 21.09], [2.88, 1.37, 21.33], [0.96, 6.29, 22.18], [0.96, 10.83, 22.45], [2.88, 9.08, 23.11], [0.93, 3.41, 24.09], [2.83, 5.35, 24.68], [2.86, 0.71, 25.1], [0.93, 6.93, 25.65], [0.94, 2.21, 26.18], [2.85, 9.97, 26.66], [2.85, 4.16, 26.99], [2.84, 0.05, 28.7], [0.93, 5.96, 28.05], [2.85, 7.58, 28.75], [0.92, 9.51, 43.5], [2.84, 0.16, 43.48], [0.92, 0.16, 41.2], [2.84, 9.51, 40.57], [2.84, 0.16, 38.87], [0.92, 9.51, 38.16], [2.84, 9.5, 35.97], [0.93, 0.15, 35.92], [2.84, 0.2, 33.74], [0.92, 9.52, 33.27], [0.92, 0.09, 31.5], [2.84, 9.52, 30.66], [0.92, 2.03, 43.5], [2.84, 3.9, 43.48], [0.92, 3.9, 41.2], [2.84, 2.03, 40.57], [2.84, 3.9, 38.87], [0.92, 2.03, 38.16], [2.84, 2.02, 35.97], [0.93, 3.89, 35.92], [2.84, 3.88, 33.71], [0.92, 2.1, 32.96], [0.92, 3.88, 31.03], [2.84, 1.88, 30.65], [0.92, 5.77, 43.5], [2.84, 7.64, 43.48], [0.92, 7.64, 41.2], [2.84, 5.77, 40.57], [2.84, 7.64, 38.87], [0.92, 5.77, 38.16], [2.84, 5.76, 35.97], [0.93, 7.63, 35.92], [2.84, 7.6, 33.75], [0.92, 5.69, 33.0], [0.92, 7.72, 31.52], [2.84, 5.89, 30.8]], "largest_force_eV_per_A": 0.038}, "notes_on_the_results": {"warnings": ["The joined cell has rearranged, moving an atom of S in Sb₂S₃ by 2.2 Å, and another search could end elsewhere.", "The crystals have begun to react or mix, and the values include that. These atoms have lost at least half of their shortest bonds to their own crystal, and are bonded to the other: 1 S of Sb₂S₃ (from Sb to Sc)."]}, "run_times": ["structure search with the learned potential PET-MAD and D3 (76 atoms): 151 s on 16 vCPUs (AMD EPYC).", "r²SCAN+rVV10 potentials and edges of a bulk crystal in our DFT code (20 atoms): 6 s on 16 vCPUs (AMD EPYC).", "HSE06 band edges of a bulk crystal in our DFT code (20 atoms): 18 s on 16 vCPUs (AMD EPYC).", "r²SCAN+rVV10 relaxation of a slab in our DFT code, 5 runs (36 to 76 atoms): 33 to 1,233 s each on 16 vCPUs (Intel Xeon).", "r²SCAN+rVV10 single point of a slab in our DFT code, 5 runs (36 to 76 atoms): 24 to 396 s each on 16 vCPUs (AMD EPYC, Intel Xeon)."]}